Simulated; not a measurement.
{"material": "R-3m PdCoO₂(01-12) on Cmcm Sr₂Ta₂O₇(010)", "family": "metals on semiconductors and insulators", "design": {"substrate": "Sr2Ta2O7", "film": "PdCoO2", "fit": 1}, "method": "One abrupt interface between two stoichiometric slabs in vacuum, at 0 K, with the film strained to the substrate. Indices are on the axes of each space group's standard setting. Each crystal was relaxed beforehand in r²SCAN+rVV10 in VASP. The learned potential PET-MAD ranked its faces and endings, and with D3 chose the arrangement, and but for magnetic metals and some other magnets set the film's thinning and inner displacements and each slab's far face, which DFT holds as they are. r²SCAN+rVV10 in our DFT code (PAW, 480 eV, dipole correction) relaxed up to 6 Å on each side of the interface, and the same atoms of each slab alone, for up to three pairs of endings. The values are those of the pair with the highest work of separation less the cost of its two cuts, which is the potential's less what the bare slabs gain in DFT. Band edges are those of the unstrained bulk crystals in HSE06, plus any spin–orbit shift from r²SCAN in VASP, lined up by the atoms' potentials in each slab's middle, and followed to the interface along any field there.", "check_against_measurements": {"summary": "The barriers were compared with published measurements on 249 pairs, whatever face was measured and with a pair's two barriers related by its measured gap, and were 0.45 eV off for electrons and 0.53 for holes (root mean square), with the largest misses on wide gaps. Their differences between two substrates under one metal beat predicting none, though for electrons only narrowly without the gaps of over 5 eV, but those between two metals on one substrate didn't: they were 0.44 eV off against 0.38, though 70% of those measured at 0.2 eV or more had the right sign. The works were compared with those of 62 pairs, mostly from liquid drops on ceramics or glass and then raised by 28% (the median by which the solid metals' calculated surface energies exceed their liquids' measured surface tensions), and were 0.76 J/m² too high on average, most of all on nitrides, SiC and diamond, and their differences were worse than predicting none (1.04 against 0.54 J/m²). The dipole is unchecked. Where two metals' barriers were calculated to differ by 0.65 eV or more, the measured difference was typically a third of that, so a ranking of metals is the calculation's, and may not hold in real contacts. The 25 electron barriers that were calculated at 0.6 eV or less, with 1.5 eV or more for holes, were 0.5 eV too low on average. About a fifth of the library was added after this comparison: most of its magnets, ordered alloys and semimetals, every crystal of over 24 atoms, and those with Pr, Nd or a noble gas. Eleven electron barriers with those metals, seven of them Cr's, were then 0.77 eV off, or 0.43 without Cr on BN, which was 2.2 eV too low. Three more were stopped unfinished.", "properties": {"electron barrier": {"bar": "missed, with an error in a change of substrate of 0.63 eV, against a bar of 0.40 and 1.31 for predicting no change", "least_change_taken_as_resolved": "0.65 eV"}, "hole barrier": {"bar": "missed, with an error in a change of substrate of 0.80 eV, against a bar of 0.40 and 1.71 for predicting no change", "least_change_taken_as_resolved": "0.8 eV"}}, "failed": {"a barrier's change between two metals on one substrate": "an error of 0.44 eV, against a bar of 0.40 and 0.38 for predicting no change", "work of separation": "an error in a change of 1.04 J/m², against a bar of 0.45 and 0.54 for predicting no change"}}, "warnings": ["Nothing tests how far the two crystals would react in time, or whether this interface could be grown. Other faces, endings or oxygen contents can give very different values."], "caution": "Some of these results are doubtful; see the notes after them.", "substrate": {"formula": "Sr2Ta2O7", "space_group": "Cmcm", "lattice_lengths_A": [3.955, 27.185, 5.689], "face": "(010)", "cells_in_the_ending": 1, "outer_planes_before_relaxing": "SrO₂, TaO at 1.6 Å", "on_the_relaxed_bare_face": "each element's outermost atom lies at a depth of 0.0 Å for O, 0.5 Å for Sr and 1.2 Å for Ta", "hse06_gap_eV": 4.36, "r2scan_rvv10_gap_without_spin_orbit_coupling_eV": 3.43, "spin_orbit_coupling_included": true, "bare_ionisation_energy_eV": 7.55, "bare_electron_affinity_eV": 3.19}, "film": {"formula": "PdCoO2", "space_group": "R-3m", "lattice_lengths_A": [2.817, 2.817, 17.74], "face": "(01-12)", "cells_in_the_ending": 1, "outer_planes_before_relaxing": "O, PdCo at 0.5 Å, O at 1.1 Å, O at 2.4 Å", "on_the_relaxed_bare_face": "each element's outermost atom lies at a depth of 0.0 Å for O, 0.6 Å for Co and 0.6 Å for Pd", "note": "The lattice lengths are the unstrained crystal's, and the bare levels the strained film's.", "bare_work_function_eV": 5.15}, "fit": "4 cells of PdCoO₂(01-12) on 3 of Sr₂Ta₂O₇(010), with [2-1-10] along [001], in 67.5 Å² and 212 atoms; the film is strained by +1.0% and −3.3% in the plane and +1.4% along its normal", "values": {"electron_barrier_eV": 0.05, "hole_barrier_eV": 4.31, "work_of_separation_J_per_m2": 0.79, "shortest_distance_across_A": 1.95, "interface_dipole_eV": 1.91}, "standard_errors": {"electron_barrier_eV": 0.2, "hole_barrier_eV": 0.2, "interface_dipole_eV": 0.2}, "definitions": {"electron_barrier_eV": "The substrate's conduction edge less the Fermi level.", "hole_barrier_eV": "The Fermi level less the substrate's valence edge.", "work_of_separation_J_per_m2": "The energy to part the interface into two relaxed slabs, with the film still strained.", "shortest_distance_across_A": "The shortest distance between an atom of the substrate and one of the film.", "interface_dipole_eV": "How far joining raises the film's levels against the substrate's, from where a common vacuum level puts them.", "standard_errors": "Rough allowances for tied endings, a field in a slab, charge in r²SCAN's bands or a semimetal's gap on the k-mesh. They aren't statistical, and leave out the method's own error."}, "search": ["the learned potential PET-MAD, with D3's dispersion, relaxed 32 placings, and has a work of separation of 0.83 J/m² for this one", "Sr₂Ta₂O₇ ends, before relaxing and in one cell of its face, in SrO₂, TaO at 1.6 Å", "PdCoO₂ ends, before relaxing and in one cell of its face, in O, PdCo at 0.5 Å, O at 1.1 Å, O at 2.4 Å"], "other_endings": [], "bonding": "shortest distance across 1.95 Å (Co–O, the film's atom first); contacts within 1.17 times their covalent radii and 0.7 Å of both atoms' shortest: Co–O 5.9 per nm² at 1.95–2.16 Å, O–Ta 1.5 per nm² at 2.34 Å, O–Sr 3.0 per nm² at 2.36–2.42 Å, Pd–Sr 1.5 per nm² at 2.87 Å, Pd–Ta 3.0 per nm² at 3.27–3.49 Å", "structure": {"cell_A": [[0.0, 5.689, 0.0], [-11.865, 0.0, 0.0], [0.0, 0.0, 50.4]], "symbols": "Sr O O Ta O O O Ta Sr O O O O Sr Ta O O O Ta O O Sr Sr O O Ta O O O Ta Sr O O O O Sr Ta O O O Ta O O Sr Sr O O Ta O O O Ta Sr O O O O Sr Ta O O O Ta O O Sr Sr O O Ta O O O Ta Sr O O O O Sr Ta O O O Ta O O Sr Sr O O Ta O O O Ta Sr O O O O Sr Ta O O O Ta O O Sr Sr O O Ta O O O Ta Sr O O O O Sr Ta O O O Ta O O Sr O Co Pd O O Co Pd O O Co Pd O O Co Pd O O Co Pd O O Co Pd O O Co Pd O O Co Pd O O Co Pd O O Co Pd O O Co Pd O O Co Pd O O Co Pd O O Co Pd O O Co Pd O O Co Pd O O Co Pd O O Co Pd O O Co Pd O O Co Pd O", "substrate_atoms": 132, "positions_from_the_learned_potential_A": [[-7.91, 4.26, 7.33], [-5.93, 2.86, 6.82], [-5.93, 5.66, 6.84], [-5.93, 1.42, 7.94], [-7.91, 1.42, 8.31], [-5.94, 2.82, 9.66], [-5.93, 0.03, 9.67], [-5.93, 4.27, 10.9], [-7.9, 1.42, 10.91], [-7.91, 4.27, 11.1], [-5.93, 2.84, 12.39], [-5.93, 0.0, 12.39], [-3.95, 1.42, 13.67], [-3.95, 4.27, 13.84], [-5.93, 1.42, 13.88], [-5.93, 2.89, 15.09], [-5.93, 5.64, 15.09], [-3.95, 4.27, 16.45], [-5.93, 4.27, 16.74], [-5.93, 2.91, 18.01], [-5.93, 5.63, 18.01], [-3.95, 1.42, 18.17], [-5.93, 4.27, 20.19], [-7.91, 2.78, 20.36], [-7.91, 0.06, 20.36], [-7.91, 1.42, 21.63], [-5.93, 1.42, 21.91], [-3.95, 2.8, 23.27], [-3.95, 0.05, 23.27], [-7.91, 4.27, 24.48], [-5.93, 1.42, 24.52], [-5.93, 4.27, 24.7], [-7.91, 2.84, 25.98], [-7.91, 0.0, 25.98], [-5.91, 1.42, 27.39], [-5.91, 4.27, 27.33], [-7.93, 1.42, 27.39], [-7.97, 2.85, 28.65], [-7.97, 5.69, 28.65], [-5.93, 4.27, 29.73], [-7.86, 4.27, 30.31], [-4.59, 2.77, 31.45], [-4.58, 0.08, 31.44], [-6.05, 1.42, 30.18], [-3.95, 4.26, 7.33], [-1.98, 2.86, 6.82], [-1.98, 5.66, 6.84], [-1.98, 1.42, 7.94], [-3.95, 1.42, 8.31], [-1.98, 2.82, 9.66], [-1.98, 0.03, 9.67], [-1.97, 4.27, 10.9], [-3.95, 1.42, 10.91], [-3.95, 4.27, 11.1], [-1.98, 2.84, 12.39], [-1.98, 0.0, 12.39], [-0.0, 1.42, 13.67], [-0.0, 4.27, 13.84], [-1.98, 1.42, 13.88], [-1.98, 2.89, 15.09], [-1.98, 5.64, 15.09], [-0.0, 4.27, 16.45], [-1.98, 4.27, 16.74], [-1.98, 2.91, 18.01], [-1.98, 5.63, 18.01], [-0.0, 1.42, 18.17], [-1.98, 4.27, 20.19], [-3.95, 2.78, 20.36], [-3.95, 0.06, 20.36], [-3.95, 1.42, 21.63], [-1.98, 1.42, 21.91], [-0.0, 2.8, 23.27], [-0.0, 0.05, 23.27], [-3.95, 4.27, 24.48], [-1.98, 1.42, 24.52], [-1.98, 4.27, 24.7], [-3.95, 2.84, 25.98], [-3.95, 0.0, 25.98], [-1.97, 1.42, 27.23], [-1.98, 4.27, 27.52], [-3.91, 1.42, 27.47], [-3.83, 2.83, 28.77], [-3.82, 0.01, 28.77], [-1.99, 4.26, 30.34], [-4.05, 4.27, 30.53], [-11.56, 2.85, 31.64], [-11.56, 5.69, 31.64], [-2.09, 1.42, 30.9], [-11.86, 4.26, 7.33], [-9.89, 2.86, 6.82], [-9.89, 5.66, 6.84], [-9.89, 1.42, 7.94], [-11.86, 1.42, 8.31], [-9.89, 2.82, 9.66], [-9.89, 0.03, 9.67], [-9.88, 4.27, 10.9], [-11.86, 1.42, 10.91], [-11.86, 4.27, 11.1], [-9.89, 2.84, 12.39], [-9.89, 0.0, 12.39], [-7.91, 1.42, 13.67], [-7.91, 4.27, 13.84], [-9.89, 1.42, 13.88], [-9.89, 2.89, 15.09], [-9.89, 5.64, 15.09], [-7.91, 4.27, 16.45], [-9.89, 4.27, 16.74], [-9.89, 2.91, 18.01], [-9.89, 5.63, 18.01], [-7.91, 1.42, 18.17], [-9.89, 4.27, 20.19], [0.0, 2.78, 20.36], [0.0, 0.06, 20.36], [0.0, 1.42, 21.63], [-9.89, 1.42, 21.91], [-7.91, 2.8, 23.27], [-7.91, 0.05, 23.27], [0.0, 4.27, 24.48], [-9.89, 1.42, 24.52], [-9.89, 4.27, 24.7], [0.0, 2.84, 25.98], [0.0, 0.0, 25.98], [-9.92, 1.42, 27.3], [-9.91, 4.27, 27.43], [-0.02, 1.42, 27.46], [-0.07, 2.85, 28.77], [-0.07, 5.68, 28.76], [-9.86, 4.27, 29.96], [-11.8, 4.27, 30.49], [-7.69, 2.78, 31.34], [-7.68, 0.06, 31.35], [-9.72, 1.42, 30.61], [-7.8, 1.42, 43.58], [-6.8, 5.69, 42.98], [-9.64, 1.42, 42.94], [-5.64, 1.42, 42.46], [-7.23, 0.0, 41.19], [-6.15, 1.42, 40.63], [-9.12, 0.0, 40.6], [-5.07, 0.0, 40.05], [-6.69, 1.42, 38.81], [-5.6, 0.0, 38.24], [-8.57, 1.42, 38.24], [-4.51, 1.42, 37.64], [-6.15, 0.01, 36.42], [-5.07, 1.42, 35.81], [-8.03, 0.0, 35.86], [-9.91, 5.69, 35.27], [-5.58, 1.43, 33.96], [-10.48, 5.68, 33.48], [-7.53, 1.43, 33.53], [-9.42, 1.43, 32.96], [-1.86, 1.42, 43.58], [-0.87, 5.69, 42.98], [-3.71, 1.42, 42.94], [-11.57, 1.42, 42.46], [-1.3, 0.0, 41.19], [-0.22, 1.42, 40.63], [-3.18, 0.0, 40.6], [-11.0, 0.0, 40.05], [-0.75, 1.42, 38.81], [-11.53, 0.0, 38.24], [-2.63, 1.42, 38.24], [-10.44, 1.42, 37.68], [-0.22, 0.0, 36.46], [-10.98, 1.42, 35.88], [-2.12, 5.67, 35.91], [-4.0, 5.68, 35.24], [-11.51, 1.42, 34.12], [-4.42, 0.01, 33.39], [-1.52, 1.43, 33.76], [-3.28, 1.42, 33.03], [-7.8, 4.27, 43.58], [-6.8, 2.84, 42.98], [-9.64, 4.27, 42.94], [-5.64, 4.27, 42.46], [-7.23, 2.85, 41.19], [-6.15, 4.27, 40.63], [-9.12, 2.85, 40.6], [-5.07, 2.85, 40.05], [-6.69, 4.27, 38.81], [-5.6, 2.85, 38.24], [-8.57, 4.27, 38.24], [-4.52, 4.27, 37.64], [-6.15, 2.84, 36.42], [-5.08, 4.27, 35.8], [-8.03, 2.84, 35.86], [-9.91, 2.85, 35.27], [-5.59, 4.27, 33.94], [-10.48, 2.86, 33.48], [-7.55, 4.27, 33.57], [-9.41, 4.27, 32.94], [-1.86, 4.27, 43.58], [-0.87, 2.84, 42.98], [-3.71, 4.27, 42.94], [-11.57, 4.27, 42.46], [-1.3, 2.85, 41.19], [-0.22, 4.27, 40.63], [-3.18, 2.85, 40.6], [-11.0, 2.85, 40.05], [-0.75, 4.27, 38.81], [-11.53, 2.85, 38.24], [-2.63, 4.27, 38.24], [-10.44, 4.27, 37.67], [-0.22, 2.85, 36.46], [-10.99, 4.27, 35.88], [-2.12, 2.87, 35.91], [-4.0, 2.86, 35.24], [-11.55, 4.27, 34.11], [-4.42, 2.84, 33.39], [-1.54, 4.27, 33.57], [-3.34, 4.27, 32.82]], "relaxed_positions_A": [[-7.91, 4.26, 7.33], [-5.93, 2.86, 6.82], [-5.93, 5.66, 6.84], [-5.93, 1.42, 7.94], [-7.91, 1.42, 8.31], [-5.94, 2.82, 9.66], [-5.93, 0.03, 9.67], [-5.93, 4.27, 10.9], [-7.9, 1.42, 10.91], [-7.91, 4.27, 11.1], [-5.93, 2.84, 12.39], [-5.93, 0.0, 12.39], [-3.95, 1.42, 13.67], [-3.95, 4.27, 13.84], [-5.93, 1.42, 13.88], [-5.93, 2.89, 15.09], [-5.93, 5.64, 15.09], [-3.95, 4.27, 16.45], [-5.93, 4.27, 16.74], [-5.93, 2.91, 18.01], [-5.93, 5.63, 18.01], [-3.95, 1.42, 18.17], [-5.93, 4.27, 20.19], [-7.91, 2.78, 20.36], [-7.91, 0.06, 20.36], [-7.91, 1.42, 21.63], [-5.93, 1.42, 21.91], [-3.95, 2.8, 23.27], [-3.95, 0.05, 23.27], [-7.91, 4.27, 24.48], [-5.93, 1.42, 24.52], [-5.93, 4.27, 24.7], [-7.91, 2.84, 25.98], [-7.91, 0.0, 25.98], [-5.92, 1.42, 27.37], [-5.91, 4.27, 27.37], [-7.94, 1.42, 27.4], [-7.96, 2.85, 28.65], [-7.96, 5.68, 28.65], [-5.94, 4.27, 29.75], [-7.87, 4.27, 30.33], [-4.62, 2.77, 31.47], [-4.62, 0.08, 31.47], [-6.06, 1.42, 30.18], [-3.95, 4.26, 7.33], [-1.98, 2.86, 6.82], [-1.98, 5.66, 6.84], [-1.98, 1.42, 7.94], [-3.95, 1.42, 8.31], [-1.98, 2.82, 9.66], [-1.98, 0.03, 9.67], [-1.97, 4.27, 10.9], [-3.95, 1.42, 10.91], [-3.95, 4.27, 11.1], [-1.98, 2.84, 12.39], [-1.98, 0.0, 12.39], [0.0, 1.42, 13.67], [0.0, 4.27, 13.84], [-1.98, 1.42, 13.88], [-1.98, 2.89, 15.09], [-1.98, 5.64, 15.09], [0.0, 4.27, 16.45], [-1.98, 4.27, 16.74], [-1.98, 2.91, 18.01], [-1.98, 5.63, 18.01], [0.0, 1.42, 18.17], [-1.98, 4.27, 20.19], [-3.95, 2.78, 20.36], [-3.95, 0.06, 20.36], [-3.95, 1.42, 21.63], [-1.98, 1.42, 21.91], [0.0, 2.8, 23.27], [0.0, 0.05, 23.27], [-3.95, 4.27, 24.48], [-1.98, 1.42, 24.52], [-1.98, 4.27, 24.7], [-3.95, 2.84, 25.98], [-3.95, 0.0, 25.98], [-1.97, 1.42, 27.21], [-1.99, 4.27, 27.55], [-3.92, 1.42, 27.48], [-3.84, 2.83, 28.78], [-3.84, 0.01, 28.78], [-1.99, 4.27, 30.33], [-4.05, 4.27, 30.58], [-11.55, 2.84, 31.62], [-11.55, 5.7, 31.62], [-2.04, 1.42, 30.95], [-11.86, 4.26, 7.33], [-9.89, 2.86, 6.82], [-9.89, 5.66, 6.84], [-9.89, 1.42, 7.94], [-11.86, 1.42, 8.31], [-9.89, 2.82, 9.66], [-9.89, 0.03, 9.67], [-9.88, 4.27, 10.9], [-11.86, 1.42, 10.91], [-11.86, 4.27, 11.1], [-9.89, 2.84, 12.39], [-9.89, 0.0, 12.39], [-7.91, 1.42, 13.67], [-7.91, 4.27, 13.84], [-9.89, 1.42, 13.88], [-9.89, 2.89, 15.09], [-9.89, 5.64, 15.09], [-7.91, 4.27, 16.45], [-9.89, 4.27, 16.74], [-9.89, 2.91, 18.01], [-9.89, 5.63, 18.01], [-7.91, 1.42, 18.17], [-9.89, 4.27, 20.19], [0.0, 2.78, 20.36], [0.0, 0.06, 20.36], [0.0, 1.42, 21.63], [-9.89, 1.42, 21.91], [-7.91, 2.8, 23.27], [-7.91, 0.05, 23.27], [0.0, 4.27, 24.48], [-9.89, 1.42, 24.52], [-9.89, 4.27, 24.7], [0.0, 2.84, 25.98], [0.0, 0.0, 25.98], [-9.92, 1.42, 27.28], [-9.92, 4.27, 27.44], [-0.02, 1.42, 27.47], [-0.07, 2.85, 28.76], [-0.07, 5.68, 28.76], [-9.86, 4.27, 29.94], [-11.8, 4.27, 30.49], [-7.68, 2.78, 31.34], [-7.68, 0.07, 31.34], [-9.71, 1.42, 30.64], [-7.81, 1.42, 43.6], [-6.81, 5.69, 43.0], [-9.65, 1.42, 42.96], [-5.65, 1.42, 42.48], [-7.24, 0.0, 41.21], [-6.16, 1.42, 40.65], [-9.13, 0.0, 40.62], [-5.08, 0.0, 40.07], [-6.7, 1.42, 38.83], [-5.61, 0.0, 38.26], [-8.58, 1.42, 38.26], [-4.52, 1.42, 37.67], [-6.14, 0.0, 36.43], [-5.06, 1.42, 35.83], [-8.02, 0.0, 35.88], [-9.9, 5.69, 35.29], [-5.56, 1.42, 34.0], [-10.47, 5.68, 33.5], [-7.52, 1.42, 33.58], [-9.41, 1.42, 32.98], [-1.88, 1.42, 43.6], [-0.88, 5.69, 43.0], [-3.72, 1.42, 42.96], [-11.58, 1.42, 42.48], [-1.31, 0.0, 41.21], [-0.23, 1.42, 40.65], [-3.2, 0.0, 40.62], [-11.01, 0.0, 40.07], [-0.77, 1.42, 38.83], [-11.54, 0.0, 38.26], [-2.64, 1.42, 38.26], [-10.45, 1.42, 37.7], [-0.22, -0.0, 36.47], [-10.97, 1.42, 35.89], [-2.11, 5.67, 35.92], [-3.98, 5.68, 35.26], [-11.5, 1.42, 34.14], [-4.42, 0.01, 33.41], [-1.52, 1.42, 33.77], [-3.29, 1.42, 33.02], [-7.81, 4.27, 43.6], [-6.81, 2.84, 43.0], [-9.65, 4.27, 42.96], [-5.65, 4.27, 42.48], [-7.24, 2.85, 41.21], [-6.16, 4.27, 40.65], [-9.13, 2.85, 40.62], [-5.08, 2.85, 40.07], [-6.7, 4.27, 38.83], [-5.61, 2.85, 38.26], [-8.58, 4.27, 38.26], [-4.53, 4.27, 37.66], [-6.14, 2.84, 36.43], [-5.07, 4.27, 35.82], [-8.02, 2.85, 35.88], [-9.9, 2.85, 35.29], [-5.57, 4.27, 33.97], [-10.47, 2.86, 33.5], [-7.54, 4.27, 33.58], [-9.41, 4.27, 32.93], [-1.88, 4.27, 43.6], [-0.88, 2.84, 43.0], [-3.72, 4.27, 42.96], [-11.58, 4.27, 42.48], [-1.31, 2.85, 41.21], [-0.23, 4.27, 40.65], [-3.2, 2.85, 40.62], [-11.01, 2.85, 40.07], [-0.77, 4.27, 38.83], [-11.54, 2.85, 38.26], [-2.64, 4.27, 38.26], [-10.45, 4.27, 37.7], [-0.22, 2.85, 36.47], [-10.98, 4.27, 35.89], [-2.11, 2.87, 35.92], [-3.98, 2.86, 35.26], [-11.54, 4.27, 34.12], [-4.42, 2.84, 33.41], [-1.54, 4.27, 33.58], [-3.34, 4.27, 32.81]], "largest_force_eV_per_A": 0.034}, "notes_on_the_results": {"known_limit": "Against measurements of liquid metals on crystals with a gap, this method's works of separation did worse than predicting no change. They are those of ideal, clean faces, and can be many times the measured ones, above all on diamond, SiC and nitrides. Our DFT code often warns that a k-mesh, which is shifted off Γ, lacks the crystal's symmetry. For 107 bulk crystals with that warning, the HSE06 gaps were within 0.1 eV of VASP's. Its effect on the slabs is untested. ", "warnings": ["The Fermi level has reached r²SCAN's own conduction band, whose carriers hold it back, so the barriers are less sure. The edges are read just behind the relaxed atoms.", "The joined cell has rearranged, moving an atom of Sr in Sr₂Ta₂O₇ by 1.6 Å, and another search could end elsewhere."]}, "run_times": ["structure search with the learned potential PET-MAD and D3 (212 atoms): 529 s on 16 vCPUs (AMD EPYC).", "r²SCAN+rVV10 potentials and edges of a bulk crystal in our DFT code (22 atoms): 7 s on 16 vCPUs (AMD EPYC).", "HSE06 band edges of a bulk crystal in our DFT code (22 atoms): 16 s on 60 vCPUs (Intel Xeon).", "r²SCAN+rVV10 relaxation of a slab in our DFT code, 3 runs (80 to 212 atoms): 196 to 820 s each on 16 vCPUs (AMD EPYC, Intel Xeon).", "r²SCAN+rVV10 single point of a slab in our DFT code (212 atoms): 336 s on 60 vCPUs (Intel Xeon).", "r²SCAN+rVV10 single point of a slab in our DFT code, 2 runs (80 to 132 atoms): 124 to 205 s each on 16 vCPUs (AMD EPYC, Intel Xeon)."]}